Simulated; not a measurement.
{"property": "ideal tensile strength", "host": "InP", "host_structure": "zinc-blende", "load": "tension along [1 1 1]", "guest": "N on 1 of 8 P sites", "cell": "In8P7N", "series": ["The ideal strength of zinc-blende InP in tension along [1 1 1], with a guest on 1 of 8 P sites", "The ideal strength of zinc-blende InP in tension along [1 1 1], by its share of N on P sites"], "definition": "The crystal is stretched along [1 1 1], which is z, with its atoms and the other five stresses relaxed. The x axis is along [1 -1 0]. The guests form an ordered, neutral superlattice, whether or not so much would dissolve. Its planes of guests can set the peak, so a random solution's strength may be quite different. The ideal strength is the first peak of the true stress against the engineering strain, along a path that keeps the cell's periodicity and the symmetry that the load leaves. It is an upper bound for a crystal with no defects, and real ones usually fail far below it. But where a guest's first peak comes at under 65% of the strain of the pure host's, its path is followed on, and a clearly higher peak is given in its place, unless the cell keeps a strain of over 5% along the load, or a change in energy of over 0.2 eV, once it's unloaded from there.", "method": "r²SCAN, PBEsol and RPBE each relaxed the crystal and followed its own path, in VASP 6.6.1 (a patched build), in a cell of 16 atoms with 216 k-points and Gaussian smearing of 0.1 eV. All values are from plane waves to 600 eV and the PAW datasets In_d_GW, P_h and N_GW_new. Stresses were corrected for the basis's Pulay stress. An optimiser of ours relaxed whatever the load's symmetry leaves free, until what was left should change the stress by about 1% or 0.02 GPa, though a point, even the peak, can be some 6% high where the crystal is about to give way. The highest point was then nudged, within that symmetry, and relaxed again more tightly. A fall of under 2% or 0.1 GPa isn't counted as a peak. The peak is the highest calculated point, so its strain can be off by half a step, and its stress can be about 2% low. HSE06 is a single point at r²SCAN's peak, on 8 k-points. Its stress is the slope of its energy along that path, with r²SCAN's change to the finer mesh added, so it only estimates its own peak. The runs had no spin, and at the highest stress a start from parallel moments found no lower state. With no load, the cell was also relaxed from a shake, which found nothing over 0.015 eV lower. It was then relaxed with each unlike bond of the guest pulled open by 1 Å, and with two open, which found nothing over 0.01 eV lower. The pure host's path, on its own usual k-mesh, was tested near its highest stress, and further back if it was unstable there. The test took the phonons by finite displacements (Phonopy), at the 16 wavevectors of a supercell of 32 atoms with 54 k-points, and long waves in every direction from the elastic constants under that stress. It misses instabilities at other wavevectors, and any that has healed by that strain. Wavevectors are in the conventional cell's reciprocal vectors. Gaps are those on the k-mesh. There is no spin–orbit coupling, zero-point motion or temperature.", "known_errors": "Values of this sort haven't been checked against measurements. In a sample of cases, a finer k-mesh with less smearing moved most peaks by under 1%, but several metals' by up to 7%. Where a curve pauses, the mesh can also decide whether that pause counts as the first peak, and so change the value severalfold. Single points in a second code, our DFT code, on the same structures gave most peak stresses within 2%, and all over 1 GPa within 6%. Where PBEsol's peak was estimated in the same way as HSE06's, as a test, it missed that functional's own by 1% at the median, but by over 10% in a few cases. With free carriers the first slope is less certain than the peak. On the finer mesh with less smearing it rose by 6% with B in Si, though it didn't move with Si in AlN.", "doubts": ["Some of these results are doubtful; see the notes after them."], "peak_stress_GPa": {"r2SCAN": 10.0, "PBEsol": 10.6, "RPBE": 7.3, "HSE06": 10.1}, "agreement": "The methods span 3.3 GPa, or 35% of their mean size.", "strain_at_the_peak_percent": {"r2SCAN": 10.0, "PBEsol": 11.6, "RPBE": 17.0}, "how_the_path_ends": {"r2SCAN": "The stress falls steeply or the crystal gives way between the peak and a strain of 10.3%. Followed on to a strain of 20.3%, it didn't climb clearly higher.", "PBEsol": "The stress falls steeply or the crystal gives way between the peak and a strain of 11.9%.", "RPBE": "The stress has a first peak of 6.66 GPa at a strain of 8.1%, where the guest probably rearranges, and then climbs higher. The stress passes through a smooth peak. Unloaded from the later peak, the cell returns to its unstrained shape and energy."}, "earlier_instability": "Whether a distortion that the path forbids sets in earlier wasn't tested. In r²SCAN, in the pure host, no tested phonon or long wave is clearly unstable at a strain of 15.0%, where the stress is 99% of its highest.", "pure_host_peak_stress_on_the_same_k_points_GPa": {"r2SCAN": 12.6, "PBEsol": 12.5, "RPBE": 9.3}, "change_from_the_pure_host_percent": {"r2SCAN": -20.6, "PBEsol": -15.2, "RPBE": -21.4}, "agreement_on_the_change": "The methods agree on the sign. They span 6.2 percentage points, or 33% of their mean size.", "unstrained_crystal": {"space_group": "F-43m (216)", "conventional_cell_to_which_the_indices_refer_as_a_mean_over_the_supercell": {"r2SCAN": {"a_ang": 5.794}, "PBEsol": {"a_ang": 5.768}, "RPBE": {"a_ang": 5.905}}, "volume_that_the_guest_adds_good_to_about_1_r2SCAN_ang3": -23.1, "structure_r2SCAN": {"cell_ang": [[-4.097, -2.365, 6.69], [4.097, -2.365, 6.69], [0.0, 4.731, 6.69]], "atoms_ang": ["In 0.000 0.000 0.225", "In 0.000 2.154 3.270", "P 0.000 2.381 5.843", "In 1.865 -1.077 3.270", "P 2.062 -1.191 5.843", "In 2.037 1.176 6.695", "P 2.062 1.191 9.210", "In -1.865 -1.077 3.270", "P -2.062 -1.191 5.843", "In -2.037 1.176 6.695", "P -2.062 1.191 9.210", "In 0.000 -2.352 6.695", "P 0.000 -2.381 9.210", "In 0.000 0.000 10.021", "P 0.000 0.000 12.544", "N 0.000 0.000 2.509"]}}, "path_r2SCAN": {"columns": ["strain_percent", "stress_GPa", "energy_meV_per_atom", "volume_change_percent", "strain_along_x_percent", "strain_along_y_percent", "the_In–N_bond_that_stretches_most_ang", "gap_eV"], "rows": ["0.0 | 0.0 | 0.0 | 0.0 | 0.0 | 0.0 | 2.284 | 0.0", "1.0 | 1.14 | 0.9 | 0.5 | -0.2 | -0.2 | 2.3 | 0.0", "2.5 | 2.87 | 5.4 | 1.4 | -0.6 | -0.6 | 2.32 | 0.0", "5.0 | 5.63 | 21.4 | 2.9 | -1.0 | -1.0 | 2.356 | 0.0", "7.5 | 8.1 | 47.0 | 4.4 | -1.5 | -1.5 | 2.43 | 0.0", "8.8 | 9.14 | 62.9 | 5.3 | -1.6 | -1.6 | 2.504 | 0.0", "10.0 | 10.0 | 80.5 | 6.3 | -1.7 | -1.7 | 2.587 | 0.0", "10.3 | 7.21 | 82.0 | 7.5 | -1.3 | -1.3 | 3.514 | 0.0"]}, "path_PBEsol_strain_percent_and_stress_GPa": "0.0 0.0; 1.0 1.07; 2.5 2.69; 5.0 5.29; 7.5 7.72; 8.8 8.81; 10.0 9.78; 11.2 10.6; 11.6 10.6; 11.9 7.7", "path_RPBE_strain_percent_and_stress_GPa": "0.0 -0.01; 1.0 0.98; 2.5 2.42; 5.0 4.64; 6.2 5.62; 7.5 6.49; 8.1 6.66; 8.4 4.88; 10.9 5.68; 13.4 6.59; 15.9 7.19; 17.0 7.3; 18.4 7.15; 20.9 6.71", "at_the_highest_stress_r2SCAN": {"space_group": "R3m (160)", "stresses_xx_yy_zz_yz_xz_xy_GPa_tension_positive": [0.02, 0.02, 10.0, 0.0, 0.0, 0.0], "bonds_in_the_cell_with_their_lengths_unstrained_and_here_ang": ["1 In–N: 2.28 to 2.59", "3 In–P: 2.58 to 2.79", "1 In–P: 2.52 to 2.66", "3 In–P: 2.52 to 2.65", "3 In–P: 2.52 to 2.56", "3 In–P: 2.52 to 2.55", "6 In–P: 2.52 to 2.54", "9 In–P: 2.58 to 2.60", "3 In–N: 2.28 to 2.27"], "structure": {"cell_ang": [[-4.027, -2.325, 7.359], [4.027, -2.325, 7.359], [0.0, 4.65, 7.359]], "atoms_ang": ["In 0.000 0.000 0.237", "In 0.000 2.123 3.618", "P 0.000 2.345 6.394", "In 1.839 -1.062 3.618", "P 2.031 -1.172 6.394", "In 1.994 1.151 7.412", "P 2.013 1.162 10.062", "In -1.839 -1.062 3.618", "P -2.031 -1.172 6.394", "In -1.994 1.151 7.412", "P -2.013 1.162 10.062", "In 0.000 -2.302 7.412", "P 0.000 -2.324 10.062", "In 0.000 0.000 11.107", "P 0.000 0.000 13.763", "N 0.000 0.000 2.824"]}}, "gaps_there_on_HSE06's_mesh_eV": {"HSE06": 0.0, "r2SCAN": 0.0}, "notes_on_the_results": {"doubts": ["In RPBE the structure changes abruptly, or the stress dips, just past 8.1% strain and 6.66 GPa, so its highest stress may be another form's.", "The functionals peak at very different strains, so they may not fail in the same way."]}, "run_times": ["r²SCAN relaxation of the crystal, in VASP, 2 runs (2 atoms): 41 to 186 s each on 16 vCPUs (AMD EPYC, Intel Xeon).", "r²SCAN relaxations of the crystal with its guest, in VASP (16 atoms): 923 s on 32 vCPUs (AMD EPYC).", "r²SCAN relaxation of the crystal, in VASP, 2 runs (16 atoms): 2,649 to 5,313 s each on 32 vCPUs (AMD EPYC).", "r²SCAN relaxations along the path, in VASP, 10 runs (16 atoms): 655 to 2,787 s each on 32 vCPUs (AMD EPYC).", "r²SCAN relaxations along the path, in VASP, 3 runs (2 atoms): 285 to 1,299 s each on 16 vCPUs (AMD EPYC).", "r²SCAN phonons and stiffness of the unstrained crystal, in VASP (32 atoms): 2,566 s on 32 vCPUs (AMD EPYC).", "r²SCAN phonons and stiffness of the strained crystal, in VASP (32 atoms): 4,723 s on 32 vCPUs (AMD EPYC).", "r²SCAN single point at the peak, and a trial of moments, in VASP (16 atoms): 766 s on 32 vCPUs (AMD EPYC).", "HSE06 single point at the peak, in VASP (16 atoms): 1,209 s on 32 vCPUs (AMD EPYC).", "r²SCAN single point at the peak, in VASP (16 atoms): 56 s on 32 vCPUs (Intel Xeon).", "PBEsol relaxation of the crystal, in VASP (16 atoms): 204 s on 32 vCPUs (Intel Xeon).", "PBEsol relaxations along the path, in VASP, 4 runs (16 atoms): 1,266 to 1,485 s each on 32 vCPUs (AMD EPYC, Intel Xeon).", "PBEsol relaxation of the crystal, in VASP (2 atoms): 33 s on 16 vCPUs (AMD EPYC).", "PBEsol relaxations along the path, in VASP (2 atoms): 421 s on 16 vCPUs (AMD EPYC).", "RPBE relaxation of the crystal, in VASP, 2 runs (16 atoms): 255 to 2,736 s each on 32 vCPUs (AMD EPYC, Intel Xeon).", "RPBE relaxations along the path, in VASP, 10 runs (16 atoms): 438 to 1,565 s each on 32 vCPUs (AMD EPYC).", "RPBE relaxation of the crystal, in VASP (2 atoms): 25 s on 16 vCPUs (Intel Xeon).", "RPBE relaxations along the path, in VASP (2 atoms): 306 s on 16 vCPUs (AMD EPYC)."]}